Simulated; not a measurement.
{"reaction": "Ni(dmap)2 + HI → Ni(dmap)I + Hdmap", "what": "Protolysis in the gas: the I of HI takes the place of dmap on Ni, and that leaves with its H.", "abbreviations": {"Hdmap": "1-dimethylamino-2-propanol, C5H13NO", "dmap": "1-dimethylamino-2-propoxide, C5H12NO"}, "about": "One reaction of two uncharged molecules in the gas. The first is a precursor for atomic layer or chemical vapour deposition, a fragment of one or the product of its earlier exchanges, and the other a co-reactant, etchant, by-product or radical that it may meet. Such reactions run where doses overlap, and are only analogues of those on a surface. The reaction was listed by rule, so the same pair may react faster in another way, and its molecules may never have been made. Each is taken as a monomer, though some, such as BH3 and many of Al's, dimerise. Formulas show which atoms are joined, and no multiple bonds.", "method": {"program": "PySCF 2.15.1, in Gaussian basis sets with density fitting. Elements beyond Kr have scalar-relativistic core potentials, and lighter ones no relativity.", "search": "The learned potential OrbMol-v2 searched each molecule's shapes, conformers and spins. It sought the path from random guesses with the bonds half made, and by drawing the free molecules together, and followed each saddle down on both sides. Isomers of one complex are taken to interconvert freely.", "structures": "The lowest few forms of each molecule and the lowest path's saddles were relaxed in ωB97X-D3(BJ), in def2-TZVP with def2-SVP on C and H. So were that path's intermediates, and the reactants' complex and the deepest one where the potential binds them by over 34 kJ/mol, in one whole spin. That functional also gave the harmonic vibrations (by finite differences), the dipoles, the Mayer bond orders and the Hirshfeld charges, whose free atoms are spherical, spin-restricted Hartree–Fock ones.", "energies": "Single points on those structures in def2-TZVPD, with no counterpoise correction. ωB97M-V is the main method, and each molecule has the spin that is lowest in it. Open shells are unrestricted, and so is a singlet saddle, pair's complex or molecule with a partly filled d shell, where ωB97X-D3(BJ) finds that lower. Those states were tested for stability only in that functional, from which the others start. The d⁰ molecules of Cr, Ru and Os were tested too, unless a doubt says otherwise, but are taken as open shells only where all four functionals prefer that by 8 kJ/mol or more, since exact exchange favours it. Other singlet molecules are restricted and untested. r²SCAN has no exact exchange, and usually puts barriers too low. Spin–orbit coupling is left out, but for the levels of free O, OH and halogen atoms, which are from separate first-order PBE0 runs in our DFT code.", "thermal_terms": "Ideal gases at 1 bar, of rigid rotors with unscaled harmonic vibrations, each in one conformer. The entropy of modes under about 100 cm⁻¹ is damped by Grimme's formula. All the methods share these terms."}, "known_errors": ["Against measurements on small molecules, ωB97M-V missed three of our five marks. Its reaction enthalpies are off by 7 kJ/mol on average (8%) in 27 cases with no transition metal, which passed, and by 20 (24%) in 14 with one, which missed. Its 16 rates of abstraction are off threefold on average, which passed. Its 12 other rates are off twentyfold, and their changes between like cases by 106%, which missed. The worst are its only two of transition metals: Ti(NMe2)4 with NH3 is ten million times too slow, for no known reason, and Fe(CO)4 with H2, which changes spin, 20,000 times too fast. Its 20 activation energies are off by 7 kJ/mol (42%), which missed. In that order CCSD(T), which lacks that Ti case, is off by 6%, 16%, elevenfold, eightfold and 21%. Four more cases have no calculated rate. Nearly all the rates are of silanes and germanes, and none is of Mo, W, Ru, Rh or Ir, nor of an exchange between centres, a silylation, an addition to an oxo or a transfer of O.", "In 47 random cases with a rate, most of them small, a separate search from other random starts gave one over ten times higher in 1 (2%), by 300,000 times, and over ten times lower in 2.", "DFT refines only the potential's lowest saddle for a stage, unless that fails. "], "molecules": {"Ni(dmap)2": {"spin": "singlet", "other_spins_over_it_kJ_mol": {"triplet": {"ωB97M-V": 12.9, "PW6B95-D3(BJ)": 12.9, "PBE0-D3(BJ)": 5.3, "r²SCAN-D4": 21.1}}, "reacting_bonds": ["Ni–O 1.84 Å, order 0.71; summed over that group's 2 donor atoms, 1.19"], "charges_e": ["Ni +0.17"], "dipole_D": 0.41, "symmetry_number": 2}, "HI": {"spin": "singlet", "reacting_bonds": ["H–I 1.61 Å, order 0.99"], "dipole_D": 0.51, "symmetry_number": 1}, "Ni(dmap)I": {"spin": "triplet", "other_spins_over_it_kJ_mol": {"singlet, as one determinant that mixes spins (⟨S²⟩ is 0.78 in ωB97M-V), so the pure spin's gap can be twice this": {"ωB97M-V": 42.6, "PW6B95-D3(BJ)": 35.7, "PBE0-D3(BJ)": 39.1, "r²SCAN-D4": 38.5}}, "reacting_bonds": ["Ni–I 2.45 Å, order 1.02"], "charges_e": ["Ni +0.29"], "dipole_D": 6.18, "symmetry_number": 1}, "Hdmap": {"spin": "singlet", "reacting_bonds": ["H–O 0.97 Å, order 0.96"], "dipole_D": 2.67, "symmetry_number": 1}}, "reaction_enthalpy_at_298_K_kJ_mol": {"ωB97M-V": -17.2, "PW6B95-D3(BJ)": -23.9, "PBE0-D3(BJ)": -37.0, "r²SCAN-D4": -8.3, "range": "28.7 kJ/mol, 133% of their mean size", "signs": "agree"}, "of_which_zero_point_kJ_mol": 9.6, "reaction_entropy_at_298_K_J_mol_K": 91.5, "ωB97M-V_reaction_free_energy_at_1_bar_kJ_mol": {"100 °C": -51.2, "200 °C": -59.9, "300 °C": -68.4, "400 °C": -76.8}, "doubts": ["Some of these results are doubtful; see the notes after them."], "notes_on_the_results": {"doubts": ["A complex mixes spins (⟨S²⟩ is 0.71 in ωB97M-V, for 0), so one determinant describes it poorly, and nothing was projected out.", "The rate is the triplet path's, which the reactants in their lowest spins can reach only by a change of spin. That crossing wasn't calculated, and can make it far slower."]}, "run_times": ["search over shapes, conformers and spins, with the learned potential OrbMol-v2 (39 atoms): 266 s on 16 vCPUs (AMD EPYC).", "ωB97X-D3(BJ) relaxations and vibrations, and single points in four functionals, in PySCF (39 atoms): 8,293 s on 32 vCPUs (AMD EPYC).", "search over shapes, conformers and spins, with the learned potential OrbMol-v2, 3 runs (2 to 21 atoms): 7 to 104 s each on 4 vCPUs (AMD EPYC, Intel Xeon).", "ωB97X-D3(BJ) relaxations and vibrations, and single points in four functionals, in PySCF (2 atoms): 11 s on 4 vCPUs (AMD EPYC).", "ωB97X-D3(BJ) relaxations and vibrations, and single points in four functionals, in PySCF, 2 runs (20 to 21 atoms): 757 to 7,958 s each on 8 vCPUs (AMD EPYC).", "search for a reaction's path, with the learned potential OrbMol-v2, 2 runs (41 atoms): 2,277 to 2,551 s each on 16 vCPUs (AMD EPYC, Intel Xeon).", "ωB97X-D3(BJ) single points along a path, in PySCF, 2 runs (41 atoms): 5,569 to 8,051 s each on 32 vCPUs (AMD EPYC).", "ωB97X-D3(BJ) saddle search and vibrations, and single points in four functionals, in PySCF (41 atoms): 24,581 s on 32 vCPUs (AMD EPYC).", "ωB97X-D3(BJ) relaxation of a complex, its vibrations, and single points in four functionals, in PySCF (41 atoms): 21,932 s on 32 vCPUs (Intel Xeon)."]}